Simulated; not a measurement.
{"formula": "BaPd2S3", "space_group": "P4_12_12", "property": "Bader charges", "method": {"name": "r²SCAN, with Bader's analysis of the density", "program": "our DFT code", "known_error": "In our tests on over 100 crystals, our DFT code's and VASP's mean charges of an element differed by 0.01 e in the median, and by about 0.3 e at most, in perchlorates, where our DFT code's match a calculation with all the electrons."}, "notes": ["Sites are numbered by element in the order of the structure's list, and are given only where an element's atoms differ by 0.05 e or more.", "A Bader charge is not an oxidation state: in a salt it's usually smaller, and in an alloy it also counts how the atoms share the space.", "Our own script averages the atoms' charges, and gives any maximum of the density on a bond between two like atoms of a non-metal or metalloid to those atoms."], "values": {"mean_charges_e": {"Ba": 1.53, "Pd": 0.31, "S": -0.71}, "charges_of_unlike_sites_e": {"S1": -0.41, "S2": -0.87}, "mean_basin_volumes_Å3": {"Ba": 28.4, "Pd": 20.1, "S": 24.9}}, "structure": {"cell": {"a": 6.755, "c": 12.56}, "sites": [["Ba", "4a", 0.1928, 0.1928, 0], ["Pd", "8b", 0.0024, 0.2507, 0.3747], ["S", "4a", 0.7485, 0.7485, 0], ["S", "8b", 0.1826, 0.2527, 0.7499]], "relaxed_in": "r²SCAN", "starting_structure": "a guess, made by putting other elements into another crystal's structure, and relaxing or resizing it with learned potentials"}, "ground_state": {"method": "r²SCAN", "program": "our DFT code", "energy_above_hull_meV_per_atom": 18, "magnetic_order": "none"}, "notes_on_the_results": {"notes": ["The remaining notes are on the crystal's structure and ground state.", "At its size, the gap in r²SCAN is typically 20 to 40% too narrow, by our tests, and can be under half the real one."]}, "run_times": {"this_property": ["Our DFT code, r²SCAN single point with Bader charges (24 atoms, 64 k-points): 59 s on 4 vCPUs (Intel Xeon)."]}}